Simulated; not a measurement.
{"series": "Adsorption of compounds of Zr on Si(110), with one H on each top Si atom", "what_changes": "the ligands", "about": "These values are gathered from the members' own records, and the series may have further members that aren't given here. A pair of members is compared in the methods that have both. The methods disagree on it if two put it in opposite orders, each by more than any stated margin, and it's otherwise too close to tell if one is within that margin. Signs are counted likewise. A percentage is null where the mean size is within the margin. Agreement between methods doesn't show that they're right.", "quantities": [{"quantity": "adsorption energy, in eV", "methods_and_checks": ["Plane-wave PAW DFT, with one adsorbate in a periodic slab's cell. A learned potential proposed the poses, r²SCAN+rVV10 relaxed the best, and the other functionals took its lowest structure, which they relaxed again on metals and left as it was elsewhere, so another form may be lower in them. Each value is for the lowest structure found in which the adsorbate stays whole, counted from the clean slab and the free adsorbate, and is negative for binding. A member that reacted in every start, or in effect in its lowest structure, is missing. Reactions weren't searched for and no barrier was calculated, so a member with no remark on a lower product may be only metastable too. Members can also differ in their cell, as each one's coverage shows, and unlike surfaces in their slab's thickness and in how fully they're ended."], "members": [{"member": "ZrCl4", "note": "0.8 per nm²; no bond to the surface; its class is unchecked against measurements", "r²SCAN+rVV10": -0.38, "rev-vdW-DF2": -0.36, "RPBE-D3": -0.4, "HSE06-D3": -0.54, "ωB97M-V": -0.46}, {"member": "Zr(NMe2)4", "note": "0.8 per nm²; no bond to the surface; its class is unchecked against measurements", "r²SCAN+rVV10": -0.6, "rev-vdW-DF2": -0.57, "RPBE-D3": -0.6, "HSE06-D3": -0.72, "ωB97M-V": -0.71}, {"member": "ZrCp(NMe2)3", "note": "0.8 per nm²; no bond to the surface; its class is unchecked against measurements", "r²SCAN+rVV10": -0.6, "rev-vdW-DF2": -0.59, "RPBE-D3": -0.59, "HSE06-D3": -0.72, "ωB97M-V": -0.73}, {"member": "Zr(NEtMe)4", "note": "0.6 per nm²; no bond to the surface; its class is unchecked against measurements. ", "r²SCAN+rVV10": -0.68, "rev-vdW-DF2": -0.67, "RPBE-D3": -0.66, "HSE06-D3": -0.83, "ωB97M-V": -0.84}], "agreement": {"margin": 0.05, "all methods": {"on_each_member's_sign": {"agree": 4, "disagree": 0}, "on_each_pair's_order": {"agree": 5, "disagree": 0, "too_close_to_tell": 1}}, "rev-vdW-DF2 against r²SCAN+rVV10": {"on_each_member's_sign": {"agree": 4, "disagree": 0}, "on_each_pair's_order": {"agree": 5, "disagree": 0, "too_close_to_tell": 1}, "mean_difference": 0.0175, "mean_absolute_difference_as_percent_of_the_mean_size": 3.1, "mean_absolute_difference_in_changes_between_members_as_percent_of_their_mean_size": 7.8}, "RPBE-D3 against r²SCAN+rVV10": {"on_each_member's_sign": {"agree": 4, "disagree": 0}, "on_each_pair's_order": {"agree": 5, "disagree": 0, "too_close_to_tell": 1}, "mean_difference": 0.0025, "mean_absolute_difference_as_percent_of_the_mean_size": 2.2, "mean_absolute_difference_in_changes_between_members_as_percent_of_their_mean_size": 14.4}, "HSE06-D3 against r²SCAN+rVV10": {"on_each_member's_sign": {"agree": 4, "disagree": 0}, "on_each_pair's_order": {"agree": 5, "disagree": 0, "too_close_to_tell": 1}, "mean_difference": -0.137, "mean_absolute_difference_as_percent_of_the_mean_size": 24.3, "mean_absolute_difference_in_changes_between_members_as_percent_of_their_mean_size": 16.7}, "ωB97M-V against r²SCAN+rVV10": {"on_each_member's_sign": {"agree": 4, "disagree": 0}, "on_each_pair's_order": {"agree": 5, "disagree": 0, "too_close_to_tell": 1}, "mean_difference": -0.12, "mean_absolute_difference_as_percent_of_the_mean_size": 21.2, "mean_absolute_difference_in_changes_between_members_as_percent_of_their_mean_size": 28.9}}}]}